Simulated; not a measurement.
{"material": "P-3m1 SnSe₂(0001) on Pm-3m CsHgF₃(100)", "family": "junctions of semiconductors and insulators", "design": {"substrate": "CsHgF3", "film": "SnSe2", "fit": 1}, "method": "One abrupt interface between two stoichiometric slabs in vacuum, at 0 K, with the film strained to the substrate. Indices are on the axes of each space group's standard setting. Each crystal was relaxed beforehand in r²SCAN+rVV10 in VASP. The learned potential PET-MAD ranked its faces and endings, and with D3 chose the arrangement, and but for magnetic metals and some other magnets set the film's thinning and inner displacements and each slab's far face, which DFT holds as they are. r²SCAN+rVV10 in our DFT code (PAW, 480 eV, dipole correction) relaxed up to 6 Å on each side of the interface, and the same atoms of each slab alone, for up to three pairs of endings. The values are those of the pair with the highest work of separation less the cost of its two cuts, which is the potential's less what the bare slabs gain in DFT. Band edges are those of the unstrained bulk crystals in HSE06, plus any spin–orbit shift from r²SCAN in VASP, lined up by the atoms' potentials in each slab's middle, and followed to the interface along any field there.", "check_against_measurements": {"summary": "The valence offsets were compared with published measurements on 103 pairs, whatever face was measured, and the conduction offsets on 40, many of them derived from measured gaps. They were 0.91 and 0.93 eV off (root mean square). Half of the valence offsets were within 0.38 eV, but 19 missed by over 1 eV, and the worst by 3.9 eV. Sorted afterwards, those with a face that is said to be made neutral by a partly filled plane, or with a warning of a field, did no better than predicting no change, and those with a gap of over 6 eV were about 1.2 eV off. The work and the dipole are unchecked. About a fifth of the library was added after this comparison: most of its magnets, ordered alloys and semimetals, every crystal of over 24 atoms, and those with Pr, Nd or a noble gas.", "properties": {"valence offset": {"bar": "missed, with a mean error in a change of 0.92 eV, against a bar of 0.35 and 1.76 for predicting no change", "least_change_taken_as_resolved": "0.95 eV"}, "conduction offset": {"bar": "missed, with a mean error in a change of 0.70 eV, against a bar of 0.35 and 1.42 for predicting no change", "least_change_taken_as_resolved": "0.95 eV"}}}, "warnings": ["Nothing tests how far the two crystals would react in time, or whether this interface could be grown. Other faces, endings or oxygen contents can give very different values."], "substrate": {"formula": "CsHgF3", "space_group": "Pm-3m", "lattice_lengths_A": [4.573, 4.573, 4.573], "face": "(100)", "cells_in_the_ending": 1, "outer_planes_before_relaxing": "HgF₂, CsF at 2.3 Å", "on_the_relaxed_bare_face": "each element's outermost atom lies at a depth of 0.0 Å for F, 0.0 Å for Hg and 2.4 Å for Cs", "hse06_gap_eV": 2.33, "r2scan_rvv10_gap_without_spin_orbit_coupling_eV": 1.19, "spin_orbit_coupling_included": true, "bare_ionisation_energy_eV": 6.91, "bare_electron_affinity_eV": 4.57}, "film": {"formula": "SnSe2", "space_group": "P-3m1", "lattice_lengths_A": [3.835, 3.835, 6.22], "face": "(0001)", "cells_in_the_ending": 1, "outer_planes_before_relaxing": "Se, Sn at 1.6 Å", "on_the_relaxed_bare_face": "each element's outermost atom lies at a depth of 0.0 Å for Se and 1.6 Å for Sn", "note": "The lattice lengths are the unstrained crystal's, and the bare levels the strained film's.", "hse06_gap_eV": 1.27, "r2scan_rvv10_gap_without_spin_orbit_coupling_eV": 0.89, "spin_orbit_coupling_included": true, "bare_ionisation_energy_eV": 6.41, "bare_electron_affinity_eV": 5.14}, "fit": "5 cells of SnSe₂(0001) on 3 of CsHgF₃(100), with [1-100] along [011], in 62.7 Å² and 135 atoms; the film is strained by +1.2% and −2.6% in the plane and +1.5% along its normal", "values": {"valence_offset_eV": -0.2, "conduction_offset_eV": -1.27, "work_of_separation_J_per_m2": 0.45, "shortest_distance_across_A": 2.72, "interface_dipole_eV": -0.7, "alignment": "staggered (type II), with the lower conduction edge in SnSe₂ and the higher valence edge in CsHgF₃"}, "standard_errors": {}, "definitions": {"valence_offset_eV": "The film's valence edge less the substrate's.", "conduction_offset_eV": "The film's conduction edge less the substrate's.", "work_of_separation_J_per_m2": "The energy to part the interface into two relaxed slabs, with the film still strained.", "shortest_distance_across_A": "The shortest distance between an atom of the substrate and one of the film.", "interface_dipole_eV": "How far joining raises the film's levels against the substrate's, from where a common vacuum level puts them."}, "search": ["the learned potential PET-MAD, with D3's dispersion, relaxed 32 placings of 2 pairs of endings, and has a work of separation of 0.40 J/m² for this one", "CsHgF₃ ends, before relaxing and in one cell of its face, in HgF₂, CsF at 2.3 Å", "SnSe₂ ends, before relaxing and in one cell of its face, in Se, Sn at 1.6 Å"], "other_endings": ["in the same DFT with CsHgF₃ ending in CsF, HgF₂ at 2.3 Å, which ranks 0.25 J/m² behind: valence offset −0.15 eV, conduction offset −1.21 eV, dipole +0.29 eV and work of separation 0.22 J/m², with a bare ionisation energy of 5.97 eV for CsHgF₃ and Se–F nearest across (its joined cell's furthest atom, of Cs, moved 0.32 Å)"], "bonding": "shortest distance across 2.72 Å (Se–Hg, the film's atom first); contacts within 1.17 times their covalent radii and 0.7 Å of both atoms' shortest: Se–Hg 1.6 per nm² at 2.72 Å", "structure": {"cell_A": [[4.573, 4.573, 0.0], [-9.145, 4.573, 0.0], [0.0, 0.0, 60.48]], "symbols": "Cs F Hg F F Cs F Hg F F Cs F Hg F F Cs F Hg F F Cs F Hg F F Cs F Hg F F Cs F Hg F F Cs F Hg F F Cs F Hg F F Cs F Hg F F Cs F Hg F F Cs F Hg F F Cs F Hg F F Cs F Hg F F Cs F Hg F F Se Sn Se Se Sn Se Se Sn Se Se Sn Se Se Sn Se Se Sn Se Se Sn Se Se Sn Se Se Sn Se Se Sn Se Se Sn Se Se Sn Se Se Sn Se Se Sn Se Se Sn Se Se Sn Se Se Sn Se Se Sn Se Se Sn Se Se Sn Se", "substrate_atoms": 75, "positions_from_the_learned_potential_A": [[-4.58, 4.57, 7.89], [-2.29, 6.86, 7.68], [-2.29, 6.86, 9.93], [-4.58, 6.85, 9.98], [-2.29, 4.57, 9.98], [-4.58, 4.57, 12.27], [-2.29, 6.86, 12.22], [-2.29, 6.86, 14.5], [-4.57, 6.86, 14.5], [-2.29, 4.57, 14.5], [-4.57, 4.57, 16.79], [-2.29, 6.86, 16.79], [-2.29, 6.86, 19.08], [-4.57, 6.86, 19.08], [-2.29, 4.57, 19.08], [-4.57, 4.57, 21.36], [-2.29, 6.86, 21.36], [-2.29, 6.86, 23.65], [-4.57, 6.86, 23.65], [-2.29, 4.57, 23.65], [-4.55, 4.59, 25.98], [-2.21, 6.93, 25.94], [-2.27, 6.88, 28.22], [-4.52, 6.9, 28.01], [-2.24, 4.63, 28.03], [4.57, 4.57, 7.89], [2.28, 2.29, 7.68], [2.28, 2.29, 9.93], [-0.0, 2.27, 9.98], [-6.87, 4.57, 9.98], [4.57, 4.57, 12.27], [-6.86, 6.86, 12.22], [2.29, 2.29, 14.5], [0.0, 2.29, 14.5], [-6.86, 4.57, 14.5], [0.0, 0.0, 16.79], [2.29, 2.29, 16.79], [2.29, 2.29, 19.08], [0.0, 2.29, 19.08], [-6.86, 4.57, 19.08], [0.0, 0.0, 21.36], [2.29, 2.29, 21.36], [2.29, 2.29, 23.65], [0.0, 2.29, 23.65], [-6.86, 4.57, 23.65], [4.54, 4.58, 25.97], [2.24, 2.28, 25.9], [-6.85, 6.84, 28.24], [-0.13, 2.26, 28.17], [-6.89, 4.65, 28.11], [-0.01, 4.57, 7.89], [-2.29, 2.29, 7.68], [-2.29, 2.29, 9.93], [-0.0, 6.85, 9.98], [2.28, 4.57, 9.98], [-0.0, 4.57, 12.27], [-2.29, 2.28, 12.22], [-2.29, 2.29, 14.5], [-0.0, 6.86, 14.5], [2.29, 4.57, 14.5], [0.0, 4.57, 16.79], [-2.29, 2.29, 16.79], [-2.29, 2.29, 19.08], [-0.0, 6.86, 19.08], [2.29, 4.57, 19.08], [0.0, 4.57, 21.36], [-2.29, 2.29, 21.36], [-2.29, 2.29, 23.65], [-0.0, 6.86, 23.65], [2.29, 4.57, 23.65], [0.01, 4.54, 25.97], [-2.3, 2.24, 25.9], [-2.3, 2.29, 28.24], [-4.49, 2.25, 28.11], [2.26, 4.44, 28.18], [-1.6, 4.84, 52.8], [-0.99, 2.7, 51.22], [0.54, 4.23, 49.64], [-1.59, 4.85, 46.59], [-0.98, 2.72, 45.01], [0.54, 4.24, 43.42], [-1.59, 4.85, 40.28], [-0.98, 2.72, 38.7], [0.54, 4.24, 37.11], [-1.58, 4.86, 34.07], [-0.95, 2.71, 32.49], [0.54, 4.24, 30.91], [-4.34, 7.58, 52.8], [-3.73, 5.45, 51.22], [-2.21, 6.97, 49.64], [-4.34, 7.59, 46.59], [-3.73, 5.46, 45.01], [-2.2, 6.98, 43.42], [-4.34, 7.59, 40.28], [-3.73, 5.46, 38.7], [-2.2, 6.98, 37.11], [-4.32, 7.6, 34.07], [-3.71, 5.47, 32.52], [-2.18, 7.01, 30.95], [-5.26, 3.92, 52.8], [-0.07, 6.36, 51.22], [-3.12, 3.32, 49.64], [-5.25, 3.94, 46.59], [-0.07, 6.38, 45.01], [-3.12, 3.33, 43.42], [-5.25, 3.94, 40.28], [-0.07, 6.38, 38.7], [-3.12, 3.33, 37.11], [-5.25, 3.93, 34.03], [-0.0, 6.34, 32.51], [-3.1, 3.32, 30.93], [2.06, 5.75, 52.8], [2.67, 3.62, 51.22], [-0.38, 0.57, 49.64], [2.06, 5.77, 46.59], [2.67, 3.63, 45.01], [-0.38, 0.58, 43.42], [2.06, 5.77, 40.28], [2.67, 3.63, 38.7], [-0.38, 0.58, 37.11], [2.1, 5.78, 34.1], [2.68, 3.66, 32.49], [-0.37, 0.58, 30.91], [1.14, 2.09, 52.8], [-7.39, 4.53, 51.22], [-5.86, 6.06, 49.64], [1.15, 2.11, 46.59], [-7.39, 4.55, 45.01], [-5.86, 6.07, 43.42], [1.15, 2.11, 40.28], [-7.39, 4.55, 38.7], [-5.86, 6.07, 37.11], [1.17, 2.14, 34.1], [-7.42, 4.61, 32.51], [-5.87, 6.09, 30.93]], "relaxed_positions_A": [[-4.58, 4.57, 7.89], [-2.29, 6.86, 7.68], [-2.29, 6.86, 9.93], [-4.58, 6.85, 9.98], [-2.29, 4.57, 9.98], [-4.58, 4.57, 12.27], [-2.29, 6.86, 12.22], [-2.29, 6.86, 14.5], [-4.57, 6.86, 14.5], [-2.29, 4.57, 14.5], [-4.57, 4.57, 16.79], [-2.29, 6.86, 16.79], [-2.29, 6.86, 19.08], [-4.57, 6.86, 19.08], [-2.29, 4.57, 19.08], [-4.57, 4.57, 21.36], [-2.29, 6.86, 21.36], [-2.29, 6.86, 23.65], [-4.57, 6.86, 23.65], [-2.29, 4.57, 23.65], [-4.56, 4.58, 25.93], [-2.21, 6.93, 25.94], [-2.29, 6.86, 28.18], [-4.55, 6.89, 28.03], [-2.25, 4.6, 28.03], [4.57, 4.57, 7.89], [2.28, 2.29, 7.68], [2.28, 2.29, 9.93], [-0.0, 2.27, 9.98], [-6.87, 4.57, 9.98], [4.57, 4.57, 12.27], [-6.86, 6.86, 12.22], [2.29, 2.29, 14.5], [0.0, 2.29, 14.5], [-6.86, 4.57, 14.5], [0.0, 0.0, 16.79], [2.29, 2.29, 16.79], [2.29, 2.29, 19.08], [0.0, 2.29, 19.08], [-6.86, 4.57, 19.08], [0.0, 0.0, 21.36], [2.29, 2.29, 21.36], [2.29, 2.29, 23.65], [0.0, 2.29, 23.65], [-6.86, 4.57, 23.65], [4.55, 4.57, 25.92], [2.23, 2.28, 25.92], [-6.88, 6.84, 28.21], [-0.12, 2.27, 28.2], [-6.91, 4.64, 28.15], [-0.01, 4.57, 7.89], [-2.29, 2.29, 7.68], [-2.29, 2.29, 9.93], [-0.0, 6.85, 9.98], [2.28, 4.57, 9.98], [-0.0, 4.57, 12.27], [-2.29, 2.28, 12.22], [-2.29, 2.29, 14.5], [0.0, 6.86, 14.5], [2.29, 4.57, 14.5], [0.0, 4.57, 16.79], [-2.29, 2.29, 16.79], [-2.29, 2.29, 19.08], [0.0, 6.86, 19.08], [2.29, 4.57, 19.08], [0.0, 4.57, 21.36], [-2.29, 2.29, 21.36], [-2.29, 2.29, 23.65], [0.0, 6.86, 23.65], [2.29, 4.57, 23.65], [-0.0, 4.56, 25.92], [-2.29, 2.23, 25.92], [-2.31, 2.27, 28.21], [-4.51, 2.23, 28.16], [2.26, 4.46, 28.21], [-1.59, 4.85, 52.8], [-0.98, 2.71, 51.23], [0.54, 4.24, 49.64], [-1.59, 4.86, 46.59], [-0.98, 2.73, 45.01], [0.55, 4.25, 43.42], [-1.59, 4.86, 40.28], [-0.98, 2.73, 38.7], [0.55, 4.25, 37.11], [-1.57, 4.86, 34.03], [-0.95, 2.73, 32.41], [0.55, 4.26, 30.82], [-4.34, 7.59, 52.8], [-3.73, 5.46, 51.23], [-2.2, 6.98, 49.64], [-4.33, 7.6, 46.59], [-3.72, 5.47, 45.01], [-2.2, 6.99, 43.42], [-4.33, 7.6, 40.28], [-3.72, 5.47, 38.7], [-2.2, 6.99, 37.11], [-4.33, 7.61, 34.03], [-3.7, 5.48, 32.49], [-2.17, 7.01, 30.9], [-5.25, 3.93, 52.8], [-0.07, 6.37, 51.23], [-3.11, 3.33, 49.64], [-5.24, 3.95, 46.59], [-0.06, 6.39, 45.01], [-3.11, 3.34, 43.42], [-5.24, 3.95, 40.28], [-0.06, 6.39, 38.7], [-3.11, 3.34, 37.11], [-5.25, 3.93, 34.01], [-0.01, 6.35, 32.44], [-3.09, 3.34, 30.86], [2.06, 5.76, 52.8], [2.68, 3.63, 51.23], [-0.37, 0.58, 49.64], [2.07, 5.78, 46.59], [2.68, 3.64, 45.01], [-0.37, 0.59, 43.42], [2.07, 5.78, 40.28], [2.68, 3.64, 38.7], [-0.37, 0.59, 37.11], [2.1, 5.78, 34.03], [2.69, 3.66, 32.41], [-0.35, 0.59, 30.82], [1.15, 2.1, 52.8], [-7.38, 4.54, 51.23], [-5.86, 6.07, 49.64], [1.16, 2.12, 46.59], [-7.38, 4.56, 45.01], [-5.86, 6.08, 43.42], [1.16, 2.12, 40.28], [-7.38, 4.56, 38.7], [-5.86, 6.08, 37.11], [1.16, 2.14, 34.03], [-7.4, 4.6, 32.45], [-5.84, 6.09, 30.87]], "largest_force_eV_per_A": 0.021}, "run_times": ["structure search with the learned potential PET-MAD and D3 (135 atoms): 265 s on 16 vCPUs (AMD EPYC).", "r²SCAN+rVV10 potentials and edges of a bulk crystal in our DFT code, 2 runs (3 to 5 atoms): 5 s each on 16 vCPUs (AMD EPYC, Intel Xeon).", "HSE06 band edges of a bulk crystal in our DFT code, 2 runs (3 to 5 atoms): 5 to 6 s each on 16 vCPUs (AMD EPYC).", "r²SCAN+rVV10 relaxation of a slab in our DFT code, 5 runs (60 to 135 atoms): 56 to 967 s each on 16 vCPUs (AMD EPYC).", "r²SCAN+rVV10 single point of a slab in our DFT code, 5 runs (60 to 135 atoms): 49 to 191 s each on 16 vCPUs (AMD EPYC, Intel Xeon)."]}